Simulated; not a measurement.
{"formula": "Ba3Al4", "space_group": "Immm", "property": "orbital make-up of the electronic states", "method": {"name": "r²SCAN, with Löwdin's projections of the states", "program": "our DFT code", "known_error": "In our tests on 61 crystals, our DFT code and VASP agreed within 0.05 eV on a centre and 1 point on a share nine times in ten, but another choice of orbitals often changes a share by 10 to 60% of itself, and typically moves a centre by 0.1 eV, or by 0.3 for an early metal's d and 0.7 for a metal's p."}, "notes": ["Our DFT code projects the states on free atoms' orbitals, made orthogonal by Löwdin's method, and our own script averages over energy, so counts and shares are approximate.", "A shell's centre is the mean energy of the middle 80% of its filled states, over all its element's atoms, and its marks are the means around their 10% and 90% points. Its count includes its share of the bonds, so a formally empty shell has one too.", "Energies are from the Fermi level, and states are counted down to −17 eV. A shell may have gaps between its marks, so its centre is a mean and needn't be a level. Weight in a distant band can pull a mark far out, and the centre too.", "Densities of states are of both spins, and are converged to about 5%, except beside narrow peaks and in dips. Those at the Fermi level are averaged over about 0.1 eV, so beside a steep edge they take in its tail.", "The rest of the states lies in shells that aren't named, such as most elements' outer s, or in no orbital, as between the atoms. Most metals' empty p shells aren't projected on, so their neighbours' counts and shares take in part of that weight.", "The empty d shell of Ba is projected on for the shares, and not for the counts.", "The d shell of Ba is wide enough to take in part of the neighbours' states, so its weight at the Fermi level can be too high.", "These states are calculated without spin–orbit coupling, which would split Ba 5p."], "caution": "The crystal's structure or ground state is in some doubt; see the notes after the results.", "structure": {"cell": {"a": 4.612, "b": 5.226, "c": 20.702}, "sites": [["Ba", "2a", 0, 0, 0], ["Ba", "4j", 0.5, 0, 0.1828], ["Al", "4i", 0, 0, 0.4352], ["Al", "4j", 0.5, 0, 0.3719]], "relaxed_in": "r²SCAN", "starting_structure": "a guess, made by putting other elements into a known structure and scaling its cell"}, "values": {"filled_shells": {"Ba 5p": {"electrons_per_atom": 6.0, "centre_eV": -13.93, "lower_mark_eV": -14.2, "upper_mark_eV": -13.5}, "Al 3p": {"electrons_per_atom": 2.7, "centre_eV": -1.44, "lower_mark_eV": -5.2, "upper_mark_eV": -0.2}}, "states_at_the_fermi_level_per_eV_per_atom": 0.74, "mean_states_per_eV_per_atom_in_ranges_from_the_fermi_level": {"−1.5 to 0 eV": 0.82, "−0.3 to 0 eV": 0.99, "0 to 0.3 eV": 0.67, "0 to 1.5 eV": 0.67}, "shares_at_the_fermi_level_percent": {"Al 3p": 54, "Ba 5d": 38, "the rest": 8}, "states_at_the_fermi_level_per_eV_per_atom_of_its_element": {"Ba 5d": 0.66, "Al 3p": 0.7}}, "ground_state": {"method": "r²SCAN", "program": "our DFT code", "energy_above_hull_meV_per_atom": 78, "magnetic_order": "ferromagnetic", "kind_of_order_is_decided_in_this_method": false}, "repeats": [{"of": "the analysis of the shells", "report": ["Our own script projected VASP's r²SCAN states of our DFT code's structure on free atoms' orbitals, made orthogonal by Löwdin's method, so counts and shares are approximate.", "Filled states per atom, of the shells that this analysis covers, with their centre, and in brackets their mean energies around the 10% and the 90% mark: Ba 5p, 6.0 electrons at −13.92 eV (−14.22 to −13.52); Al 3p, 2.7 electrons at −1.45 eV (−5.23 to −0.21).", "Energies are from the Fermi level, and states are counted down to −17 eV. A shell may have gaps between its marks, and a little weight in a distant band can pull either one far out."]}, {"of": "the analysis of the Fermi level", "report": ["Our own script projected VASP's r²SCAN states of our DFT code's structure on free atoms' orbitals, made orthogonal by Löwdin's method, so counts and shares are approximate.", "States at the Fermi level, per eV and per atom of each element: Ba 5d 0.660 and Al 3p 0.707. So the states there are 38% Ba 5d, 54% Al 3p and 8% in other orbitals. The d shell of Ba is wide enough to take in part of its neighbours' states, so its share can be too high.", "All the states, of both spins, per eV and atom: 0.746 at the Fermi level. Below it they average 0.985 over 0.3 eV and 0.825 over 1.5 eV, and above it 0.665 and 0.665.", "Within 1.5 eV of the Fermi level, and averaged over about 0.1 eV, that density is highest (1.17) at −0.35 eV, and stays above half of that from −1.38 to +0.42 eV. It is lowest (0.40) at the upper end of that range."]}], "notes_on_the_results": {"notes": ["Within 1.5 eV of the Fermi level the density of states, per eV and atom and averaged over about 0.1 eV, is highest (1.17) at −0.35 eV. It stays above half of that from −1.38 to +0.42 eV. Within 1.5 eV of the Fermi level it is lowest (0.40) at the upper end of that range.", "The remaining notes are on the crystal's structure and ground state.", "The magnetic order is undecided, since no order with opposed spins was tried. DFT often gives a metal weak moments that the real one lacks, so this one's may not be real."]}, "run_times": {"this_property": ["Our DFT code, r²SCAN single point with density of states, 2 runs (7 atoms, 8×8×8 k-mesh, 15×15×15 k-mesh for the density of states, spin-polarised): 81 to 89 s each on 16 vCPUs.", "Of these, the runs added for the analysis of the shells (methods run: r²SCAN) used 24 vCPU-minutes.", "Of these, the runs added for the analysis of the Fermi level (methods run: r²SCAN) used 22 vCPU-minutes.", "A calculation may also rest on runs that weren't added for it."]}}